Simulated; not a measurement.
{"material": "Pm-3m BaNbO₃(100) on R-3m CdCN₂(01-12)", "family": "metals on semiconductors and insulators", "design": {"substrate": "CdCN2", "film": "BaNbO3", "fit": 1}, "method": "One abrupt interface between two stoichiometric slabs in vacuum, at 0 K, with the film strained to the substrate. Indices are on the axes of each space group's standard setting. Each crystal was relaxed beforehand in r²SCAN+rVV10 in VASP. The learned potential PET-MAD ranked its faces and endings, and with D3 chose the arrangement, and but for magnetic metals and some other magnets set the film's thinning and inner displacements and each slab's far face, which DFT holds as they are. r²SCAN+rVV10 in our DFT code (PAW, 480 eV, dipole correction) relaxed up to 6 Å on each side of the interface, and the same atoms of each slab alone, for up to three pairs of endings. The values are those of the pair with the highest work of separation less the cost of its two cuts, which is the potential's less what the bare slabs gain in DFT. Band edges are those of the unstrained bulk crystals in HSE06, plus any spin–orbit shift from r²SCAN in VASP, lined up by the atoms' potentials in each slab's middle, and followed to the interface along any field there.", "check_against_measurements": {"summary": "The barriers were compared with published measurements on 249 pairs, whatever face was measured and with a pair's two barriers related by its measured gap, and were 0.45 eV off for electrons and 0.53 for holes (root mean square), with the largest misses on wide gaps. Their differences between two substrates under one metal beat predicting none, though for electrons only narrowly without the gaps of over 5 eV, but those between two metals on one substrate didn't: they were 0.44 eV off against 0.38, though 70% of those measured at 0.2 eV or more had the right sign. The works were compared with those of 62 pairs, mostly from liquid drops on ceramics or glass and then raised by 28% (the median by which the solid metals' calculated surface energies exceed their liquids' measured surface tensions), and were 0.76 J/m² too high on average, most of all on nitrides, SiC and diamond, and their differences were worse than predicting none (1.04 against 0.54 J/m²). The dipole is unchecked. Where two metals' barriers were calculated to differ by 0.65 eV or more, the measured difference was typically a third of that, so a ranking of metals is the calculation's, and may not hold in real contacts. The 25 electron barriers that were calculated at 0.6 eV or less, with 1.5 eV or more for holes, were 0.5 eV too low on average. About a fifth of the library was added after this comparison: most of its magnets, ordered alloys and semimetals, every crystal of over 24 atoms, and those with Pr, Nd or a noble gas. Eleven electron barriers with those metals, seven of them Cr's, were then 0.77 eV off, or 0.43 without Cr on BN, which was 2.2 eV too low. Three more were stopped unfinished.", "properties": {"electron barrier": {"bar": "missed, with an error in a change of substrate of 0.63 eV, against a bar of 0.40 and 1.31 for predicting no change", "least_change_taken_as_resolved": "0.65 eV"}, "hole barrier": {"bar": "missed, with an error in a change of substrate of 0.80 eV, against a bar of 0.40 and 1.71 for predicting no change", "least_change_taken_as_resolved": "0.8 eV"}}, "failed": {"a barrier's change between two metals on one substrate": "an error of 0.44 eV, against a bar of 0.40 and 0.38 for predicting no change", "work of separation": "an error in a change of 1.04 J/m², against a bar of 0.45 and 0.54 for predicting no change"}}, "known_limit": "Against measurements of liquid metals on crystals with a gap, this method's works of separation did worse than predicting no change. They are those of ideal, clean faces, and can be many times the measured ones, above all on diamond, SiC and nitrides. Our DFT code often warns that a k-mesh, which is shifted off Γ, lacks the crystal's symmetry. For 107 bulk crystals with that warning, the HSE06 gaps were within 0.1 eV of VASP's. Its effect on the slabs is untested.", "warnings": ["BaNbO₃ is taken to have no magnetic order, and so has no spin here, whether or not r²SCAN would give it a moment.", "Nothing tests how far the two crystals would react in time, or whether this interface could be grown. Other faces, endings or oxygen contents can give very different values."], "caution": "Some of these results are doubtful; see the notes after them.", "substrate": {"formula": "CdCN2", "space_group": "R-3m", "lattice_lengths_A": [3.533, 3.533, 14.586], "face": "(01-12)", "cells_in_the_ending": 1, "outer_planes_before_relaxing": "N, CdC at 0.5 Å, N at 1.0 Å, N at 2.8 Å", "on_the_relaxed_bare_face": "each element's outermost atom lies at a depth of 0.0 Å for N, 0.3 Å for C and 0.4 Å for Cd", "hse06_gap_eV": 3.6, "r2scan_rvv10_gap_without_spin_orbit_coupling_eV": 2.73, "spin_orbit_coupling_included": true, "bare_ionisation_energy_eV": 5.7, "bare_electron_affinity_eV": 2.11}, "film": {"formula": "BaNbO3", "space_group": "Pm-3m", "lattice_lengths_A": [4.087, 4.087, 4.087], "face": "(100)", "cells_in_the_ending": 1, "outer_planes_before_relaxing": "NbO₂, BaO at 2.0 Å", "on_the_relaxed_bare_face": "each element's outermost atom lies at a depth of 0.0 Å for O, 0.1 Å for Nb and 2.1 Å for Ba", "note": "The lattice lengths are the unstrained crystal's, and the bare levels the strained film's.", "bare_work_function_eV": 2.22}, "fit": "6 cells of BaNbO₃(100) on 5 of CdCN₂(01-12), with [012] along [4-3-11], in 93.1 Å² and 230 atoms; the film is strained by −3.4% and −3.8% in the plane and +2.5% along its normal", "values": {"electron_barrier_eV": 0.71, "hole_barrier_eV": 2.89, "work_of_separation_J_per_m2": 1.24, "shortest_distance_across_A": 2.17, "interface_dipole_eV": -0.6}, "standard_errors": {"work_of_separation_J_per_m2": 0.12, "electron_barrier_eV": 0.04, "hole_barrier_eV": 0.04, "interface_dipole_eV": 0.07, "shortest_distance_across_A": 0.29}, "definitions": {"electron_barrier_eV": "The substrate's conduction edge less the Fermi level.", "hole_barrier_eV": "The Fermi level less the substrate's valence edge.", "work_of_separation_J_per_m2": "The energy to part the interface into two relaxed slabs, with the film still strained.", "shortest_distance_across_A": "The shortest distance between an atom of the substrate and one of the film.", "interface_dipole_eV": "How far joining raises the film's levels against the substrate's, from where a common vacuum level puts them.", "standard_errors": "Rough allowances for tied endings, a field in a slab, charge in r²SCAN's bands or a semimetal's gap on the k-mesh. They aren't statistical, and leave out the method's own error."}, "search": ["the learned potential PET-MAD, with D3's dispersion, relaxed 32 placings of 2 pairs of endings, and has a work of separation of 1.34 J/m² for this one", "CdCN₂ ends, before relaxing and in one cell of its face, in N, CdC at 0.5 Å, N at 1.0 Å, N at 2.8 Å", "BaNbO₃ ends, before relaxing and in one cell of its face, in NbO₂, BaO at 2.0 Å"], "other_endings": ["in the same DFT with BaNbO₃ ending in BaO, NbO₂ at 2.0 Å, which ranks 0.21 J/m² behind: electron barrier 0.79 eV, hole barrier 2.80 eV, dipole −0.46 eV and work of separation 1.01 J/m², with a bare work function of 2.44 eV for BaNbO₃ and Ba–N nearest across (its joined cell's furthest atom, of N, moved 1.57 Å; less sure, for a rearranged joined cell)", "another pair of endings ties with the first, in this ranking or in the potential's alone, so its values could have come first"], "bonding": "shortest distance across 2.17 Å (Nb–N, the film's atom first); contacts within 1.17 times their covalent radii and 0.7 Å of both atoms' shortest: Nb–N 5.4 per nm² at 2.17–2.31 Å, Nb–Cd 1.1 per nm² at 2.95 Å", "structure": {"cell_A": [[-7.066, 5.273, 0.0], [-3.533, -10.545, 0.0], [0.0, 0.0, 44.8]], "symbols": "N Cd C N N Cd C N N Cd C N N Cd C N N Cd C N N Cd C N N Cd C N N Cd C N N Cd C N N Cd C N N Cd C N N Cd C N N Cd C N N Cd C N N Cd C N N Cd C N N Cd C N N Cd C N N Cd C N N Cd C N N Cd C N N Cd C N N Cd C N N Cd C N N Cd C N N Cd C N N Cd C N N Cd C N N Cd C N N Cd C N N Cd C N N Cd C N N Cd C N N Cd C N N Cd C N Ba O Nb O O Ba O Nb O O Ba O Nb O O Ba O Nb O O Ba O Nb O O Ba O Nb O O Ba O Nb O O Ba O Nb O O Ba O Nb O O Ba O Nb O O Ba O Nb O O Ba O Nb O O Ba O Nb O O Ba O Nb O O Ba O Nb O O Ba O Nb O O Ba O Nb O O Ba O Nb O O", "substrate_atoms": 140, "positions_from_the_learned_potential_A": [[-5.3, -3.39, 7.1], [-7.06, -2.0, 7.5], [-5.3, -4.57, 7.41], [-5.3, -0.49, 7.75], [-3.53, -2.14, 9.85], [-5.3, -0.65, 10.19], [-7.07, -3.29, 10.26], [-7.06, -4.45, 10.67], [-5.3, -0.96, 12.55], [-7.07, -4.73, 13.02], [-5.3, -2.1, 13.02], [-5.3, -3.23, 13.5], [-3.53, -5.05, 15.37], [-5.3, -3.55, 15.85], [-7.07, -0.91, 15.85], [-7.07, -2.05, 16.32], [-5.3, -3.87, 18.19], [-7.07, -2.37, 18.67], [-5.3, -5.0, 18.67], [-5.3, -0.86, 19.14], [-3.49, -2.63, 21.13], [-5.28, -1.09, 21.42], [-7.12, -3.75, 21.55], [-7.12, -4.91, 22.0], [-5.3, -1.3, 23.78], [-6.78, -4.82, 24.22], [-5.15, -2.35, 24.38], [-5.0, -3.41, 25.01], [-5.3, 1.88, 7.1], [-7.06, 3.27, 7.5], [-5.3, 0.7, 7.41], [-8.83, -5.76, 7.75], [-7.07, -7.41, 9.85], [-8.83, -5.92, 10.19], [-7.07, 1.98, 10.26], [-7.06, 0.82, 10.67], [-8.83, -6.24, 12.55], [-7.07, 0.54, 13.02], [-5.3, 3.17, 13.02], [-5.3, 2.04, 13.5], [-3.53, 0.22, 15.37], [-5.3, 1.72, 15.85], [-7.07, 4.36, 15.85], [-7.07, 3.22, 16.32], [-5.3, 1.4, 18.19], [-7.07, 2.91, 18.67], [-5.3, 0.27, 18.67], [-8.83, -6.14, 19.14], [-3.51, 2.61, 21.12], [-8.82, -6.45, 21.46], [-7.13, 1.49, 21.55], [-7.14, 0.32, 21.95], [-5.38, 3.46, 24.04], [-7.3, 0.01, 24.17], [-5.57, 2.4, 24.6], [-5.7, 1.27, 25.12], [-1.76, -3.39, 7.1], [-3.53, -2.0, 7.5], [-1.76, -4.57, 7.41], [-1.76, -0.49, 7.75], [-7.07, 3.13, 9.85], [-1.77, -0.65, 10.19], [-3.53, -3.29, 10.26], [-3.53, -4.45, 10.67], [-1.77, -0.96, 12.55], [-3.53, -4.73, 13.02], [-1.77, -2.1, 13.02], [-1.77, -3.23, 13.5], [-7.07, 0.22, 15.37], [-1.77, -3.55, 15.85], [-3.53, -0.91, 15.85], [-3.53, -2.05, 16.32], [-1.77, -3.87, 18.19], [-3.53, -2.37, 18.67], [-1.77, -5.0, 18.67], [-1.77, -0.86, 19.14], [-7.1, 2.64, 21.15], [-1.75, -1.08, 21.38], [-3.5, -3.77, 21.55], [-3.51, -4.94, 21.98], [-1.61, -1.1, 25.01], [-3.51, -4.99, 24.24], [-1.7, -2.32, 24.67], [-1.8, -3.47, 24.35], [-5.3, -8.67, 7.1], [-7.06, -7.28, 7.5], [-1.76, 0.7, 7.41], [-5.3, -5.76, 7.75], [-3.53, -7.41, 9.85], [-5.3, -5.92, 10.19], [-3.53, 1.98, 10.26], [-3.53, 0.82, 10.67], [-5.3, -6.24, 12.55], [-3.53, 0.54, 13.02], [-5.3, -7.37, 13.02], [-5.3, -8.5, 13.5], [-3.53, -10.33, 15.37], [-5.3, -8.82, 15.85], [-7.07, -6.19, 15.85], [-7.07, -7.32, 16.32], [-5.3, -9.14, 18.19], [-7.07, -7.64, 18.67], [-1.77, 0.27, 18.67], [-5.3, -6.14, 19.14], [-3.51, -7.95, 21.22], [-5.31, -6.39, 21.44], [-3.47, 1.49, 21.6], [-3.43, 0.35, 22.09], [-5.3, -6.47, 23.91], [-3.55, 0.2, 24.37], [-5.69, -7.47, 24.51], [-6.11, -8.45, 25.11], [-8.83, -3.39, 7.1], [-3.53, -7.28, 7.5], [-8.83, -4.57, 7.41], [-8.83, -0.49, 7.75], [-7.07, -2.14, 9.85], [-8.83, -0.65, 10.19], [-3.53, -8.57, 10.26], [-3.53, -9.72, 10.67], [-8.83, -0.96, 12.55], [-3.53, -10.01, 13.02], [-8.83, -2.1, 13.02], [-8.83, -3.23, 13.5], [-7.07, -5.05, 15.37], [-8.83, -3.55, 15.85], [-3.53, -6.19, 15.85], [-3.53, -7.32, 16.32], [-8.83, -3.87, 18.19], [-3.53, -7.64, 18.67], [-8.83, -5.0, 18.67], [-8.83, -0.86, 19.14], [-7.1, -2.61, 21.12], [-8.87, -1.11, 21.34], [-3.52, -9.07, 21.69], [-3.54, -10.23, 22.15], [-9.06, -1.42, 24.92], [-10.3, -5.33, 24.33], [-8.86, -2.63, 24.92], [-8.63, -3.85, 25.03], [-7.19, -1.9, 37.69], [-2.78, -6.3, 37.7], [-2.78, -6.3, 35.63], [-8.08, -0.14, 35.64], [-8.96, -2.78, 35.64], [-7.19, -1.9, 33.51], [-2.78, -6.3, 33.53], [-2.77, -6.29, 31.42], [-8.07, -0.14, 31.44], [-8.95, -2.78, 31.42], [-7.17, -1.88, 29.3], [-2.78, -6.24, 29.34], [-2.71, -6.29, 27.32], [-8.02, -0.11, 27.26], [-8.96, -2.78, 27.53], [-5.42, 3.37, 37.69], [-1.01, -1.03, 37.7], [-1.01, -1.02, 35.63], [-9.84, -5.42, 35.64], [-7.19, 2.49, 35.64], [-5.43, 3.37, 33.51], [-1.01, -1.02, 33.53], [-1.01, -1.03, 31.42], [-9.85, -5.42, 31.44], [-7.19, 2.49, 31.43], [-5.44, 3.37, 29.28], [-1.01, -1.04, 29.34], [-1.09, -1.04, 27.28], [-9.9, -5.42, 27.21], [-7.2, 2.51, 27.31], [-3.66, -8.93, 37.69], [-6.31, -8.06, 37.7], [-6.31, -8.05, 35.63], [-4.54, -7.17, 35.64], [-1.89, 0.73, 35.64], [-3.66, -8.93, 33.51], [-6.31, -8.05, 33.53], [-6.3, -8.05, 31.43], [-4.54, -7.17, 31.44], [-1.9, 0.73, 31.43], [-3.68, -8.94, 29.31], [-6.28, -7.99, 29.36], [-6.27, -8.03, 27.28], [-4.5, -7.17, 27.29], [-1.91, 0.72, 27.41], [-5.42, -5.42, 37.69], [-8.08, -4.54, 37.7], [-8.08, -4.54, 35.63], [-6.31, -3.66, 35.64], [-7.19, -6.3, 35.64], [-5.43, -5.42, 33.51], [-8.08, -4.54, 33.53], [-8.08, -4.55, 31.42], [-6.31, -3.66, 31.42], [-7.19, -6.3, 31.46], [-5.43, -5.42, 29.28], [-8.09, -4.62, 29.34], [-8.14, -4.53, 27.31], [-6.37, -3.67, 27.38], [-7.18, -6.29, 27.19], [-1.89, -3.66, 37.69], [-4.55, -2.78, 37.7], [-4.54, -2.78, 35.63], [-2.78, -1.9, 35.64], [-3.66, -4.54, 35.64], [-1.89, -3.66, 33.51], [-4.54, -2.78, 33.53], [-4.55, -2.79, 31.42], [-2.78, -1.91, 31.43], [-3.66, -4.54, 31.44], [-1.89, -3.66, 29.27], [-4.56, -2.79, 29.33], [-4.6, -2.83, 27.26], [-2.83, -1.94, 27.35], [-3.65, -4.56, 27.24], [-3.66, -0.14, 37.69], [-6.31, 0.73, 37.7], [-6.31, 0.73, 35.63], [-4.54, 1.61, 35.64], [-5.43, -1.02, 35.64], [-3.66, -0.15, 33.51], [-6.31, 0.73, 33.53], [-6.31, 0.74, 31.42], [-4.54, 1.62, 31.42], [-5.42, -1.02, 31.44], [-3.67, -0.16, 29.3], [-6.31, 0.72, 29.33], [-6.24, 0.78, 27.24], [-4.48, 1.64, 27.48], [-5.42, -1.01, 27.21]], "relaxed_positions_A": [[-5.3, -3.39, 7.1], [-7.06, -2.0, 7.5], [-5.3, -4.57, 7.41], [-5.3, -0.49, 7.75], [-3.53, -2.14, 9.85], [-5.3, -0.65, 10.19], [-7.07, -3.29, 10.26], [-7.06, -4.45, 10.67], [-5.3, -0.96, 12.55], [-7.07, -4.73, 13.02], [-5.3, -2.1, 13.02], [-5.3, -3.23, 13.5], [-3.53, -5.05, 15.37], [-5.3, -3.55, 15.85], [-7.07, -0.91, 15.85], [-7.07, -2.05, 16.32], [-5.3, -3.87, 18.19], [-7.07, -2.37, 18.67], [-5.3, -5.0, 18.67], [-5.3, -0.86, 19.14], [-3.52, -2.63, 21.04], [-5.31, -1.12, 21.48], [-7.12, -3.8, 21.46], [-7.14, -4.93, 21.92], [-5.31, -1.2, 23.77], [-7.13, -4.77, 24.41], [-5.07, -2.21, 24.41], [-4.83, -3.2, 25.09], [-5.3, 1.88, 7.1], [-7.06, 3.27, 7.5], [-5.3, 0.7, 7.41], [-8.83, -5.76, 7.75], [-7.07, -7.41, 9.85], [-8.83, -5.92, 10.19], [-7.07, 1.98, 10.26], [-7.06, 0.82, 10.67], [-8.83, -6.24, 12.55], [-7.07, 0.54, 13.02], [-5.3, 3.17, 13.02], [-5.3, 2.04, 13.5], [-3.53, 0.22, 15.37], [-5.3, 1.72, 15.85], [-7.07, 4.36, 15.85], [-7.07, 3.22, 16.32], [-5.3, 1.4, 18.19], [-7.07, 2.91, 18.67], [-5.3, 0.27, 18.67], [-8.83, -6.14, 19.14], [-3.53, 2.56, 21.03], [-8.85, -6.52, 21.53], [-7.17, 1.4, 21.46], [-7.18, 0.27, 21.94], [-5.6, 3.35, 23.74], [-7.38, 0.02, 24.26], [-5.66, 2.35, 24.41], [-5.7, 1.29, 25.07], [-1.76, -3.39, 7.1], [-3.53, -2.0, 7.5], [-1.76, -4.57, 7.41], [-1.76, -0.49, 7.75], [-7.07, 3.13, 9.85], [-1.77, -0.65, 10.19], [-3.53, -3.29, 10.26], [-3.53, -4.45, 10.67], [-1.77, -0.96, 12.55], [-3.53, -4.73, 13.02], [-1.77, -2.1, 13.02], [-1.77, -3.23, 13.5], [-7.07, 0.22, 15.37], [-1.77, -3.55, 15.85], [-3.53, -0.91, 15.85], [-3.53, -2.05, 16.32], [-1.77, -3.87, 18.19], [-3.53, -2.37, 18.67], [-1.77, -5.0, 18.67], [-1.77, -0.86, 19.14], [-7.14, 2.53, 20.98], [-1.74, -1.17, 21.46], [-3.5, -3.79, 21.46], [-3.5, -4.94, 21.89], [-1.49, -0.95, 24.96], [-3.61, -4.77, 24.22], [-1.62, -2.13, 24.5], [-1.76, -3.23, 24.05], [-5.3, -8.67, 7.1], [-7.06, -7.28, 7.5], [-1.76, 0.7, 7.41], [-5.3, -5.76, 7.75], [-3.53, -7.41, 9.85], [-5.3, -5.92, 10.19], [-3.53, 1.98, 10.26], [-3.53, 0.82, 10.67], [-5.3, -6.24, 12.55], [-3.53, 0.54, 13.02], [-5.3, -7.37, 13.02], [-5.3, -8.5, 13.5], [-3.53, -10.33, 15.37], [-5.3, -8.82, 15.85], [-7.07, -6.19, 15.85], [-7.07, -7.32, 16.32], [-5.3, -9.14, 18.19], [-7.07, -7.64, 18.67], [-1.77, 0.27, 18.67], [-5.3, -6.14, 19.14], [-3.56, -7.99, 21.02], [-5.32, -6.45, 21.52], [-3.46, 1.45, 21.56], [-3.41, 0.34, 22.08], [-5.39, -6.33, 23.85], [-3.49, 0.29, 24.45], [-5.77, -7.33, 24.44], [-6.19, -8.28, 25.08], [-8.83, -3.39, 7.1], [-3.53, -7.28, 7.5], [-8.83, -4.57, 7.41], [-8.83, -0.49, 7.75], [-7.07, -2.14, 9.85], [-8.83, -0.65, 10.19], [-3.53, -8.57, 10.26], [-3.53, -9.72, 10.67], [-8.83, -0.96, 12.55], [-3.53, -10.01, 13.02], [-8.83, -2.1, 13.02], [-8.83, -3.23, 13.5], [-7.07, -5.05, 15.37], [-8.83, -3.55, 15.85], [-3.53, -6.19, 15.85], [-3.53, -7.32, 16.32], [-8.83, -3.87, 18.19], [-3.53, -7.64, 18.67], [-8.83, -5.0, 18.67], [-8.83, -0.86, 19.14], [-7.09, -2.64, 21.04], [-8.9, -1.23, 21.4], [-3.55, -9.16, 21.44], [-3.54, -10.3, 21.85], [-9.26, -1.02, 24.99], [-9.97, -5.23, 24.58], [-9.69, -2.13, 24.53], [-10.15, -3.12, 24.09], [-7.09, -1.91, 37.64], [-2.68, -6.31, 37.64], [-2.68, -6.31, 35.57], [-7.98, -0.16, 35.58], [-8.86, -2.79, 35.58], [-7.09, -1.91, 33.45], [-2.68, -6.31, 33.47], [-2.67, -6.31, 31.36], [-7.97, -0.15, 31.39], [-8.85, -2.79, 31.38], [-7.09, -1.9, 29.24], [-2.67, -6.3, 29.29], [-2.6, -6.29, 27.21], [-7.92, -0.11, 27.21], [-8.85, -2.8, 27.27], [-5.32, 3.36, 37.64], [-0.91, -1.04, 37.64], [-0.91, -1.03, 35.57], [-9.74, -5.43, 35.58], [-7.09, 2.48, 35.58], [-5.33, 3.36, 33.45], [-0.91, -1.04, 33.47], [-0.91, -1.04, 31.37], [-9.75, -5.43, 31.4], [-7.09, 2.48, 31.38], [-5.34, 3.36, 29.24], [-0.89, -1.04, 29.29], [-1.0, -1.05, 27.22], [-9.8, -5.42, 27.08], [-7.1, 2.51, 27.24], [-3.56, -8.94, 37.64], [-6.21, -8.07, 37.64], [-6.21, -8.06, 35.57], [-4.44, -7.19, 35.58], [-1.79, 0.72, 35.58], [-3.56, -8.94, 33.45], [-6.21, -8.07, 33.47], [-6.2, -8.06, 31.38], [-4.44, -7.19, 31.4], [-1.79, 0.72, 31.39], [-3.55, -8.94, 29.24], [-6.16, -8.03, 29.32], [-6.16, -8.04, 27.24], [-4.42, -7.18, 27.21], [-1.81, 0.72, 27.34], [-5.32, -5.43, 37.64], [-7.98, -4.55, 37.64], [-7.98, -4.55, 35.57], [-6.21, -3.67, 35.58], [-7.09, -6.31, 35.58], [-5.33, -5.43, 33.45], [-7.98, -4.55, 33.47], [-7.98, -4.56, 31.37], [-6.21, -3.67, 31.38], [-7.09, -6.31, 31.4], [-5.31, -5.43, 29.25], [-8.03, -4.59, 29.3], [-8.0, -4.57, 27.22], [-6.24, -3.68, 27.4], [-7.09, -6.31, 27.25], [-1.79, -3.67, 37.64], [-4.45, -2.79, 37.64], [-4.44, -2.79, 35.57], [-2.68, -1.91, 35.58], [-3.56, -4.55, 35.58], [-1.79, -3.67, 33.45], [-4.44, -2.79, 33.47], [-4.45, -2.8, 31.38], [-2.68, -1.92, 31.39], [-3.56, -4.55, 31.38], [-1.79, -3.68, 29.23], [-4.45, -2.78, 29.31], [-4.5, -2.82, 27.24], [-2.73, -1.95, 27.3], [-3.56, -4.56, 27.23], [-3.56, -0.15, 37.64], [-6.21, 0.72, 37.64], [-6.21, 0.72, 35.57], [-4.44, 1.6, 35.58], [-5.33, -1.04, 35.58], [-3.56, -0.16, 33.45], [-6.21, 0.72, 33.47], [-6.21, 0.72, 31.36], [-4.44, 1.61, 31.38], [-5.33, -1.03, 31.39], [-3.57, -0.16, 29.27], [-6.21, 0.71, 29.28], [-6.15, 0.78, 27.19], [-4.38, 1.61, 27.43], [-5.31, -1.02, 27.15]], "largest_force_eV_per_A": 0.048}, "notes_on_the_results": {"warnings": ["The slab of CdCN₂ carries a field, by which its levels are put 0.12 eV lower at the interface than in its middle. The values are less sure for that.", "The joined cell has rearranged, moving an atom of N in CdCN₂ by 1.6 Å, and another search could end elsewhere."]}, "run_times": ["structure search with the learned potential PET-MAD and D3 (230 atoms): 772 s on 16 vCPUs (AMD EPYC).", "r²SCAN+rVV10 potentials and edges of a bulk crystal in our DFT code (4 atoms): 4 s on 16 vCPUs (AMD EPYC).", "HSE06 band edges of a bulk crystal in our DFT code (4 atoms): 6 s on 16 vCPUs (AMD EPYC).", "r²SCAN+rVV10 relaxation of a slab in our DFT code, 5 runs (90 to 230 atoms): 151 to 6,492 s each on 16 vCPUs (Intel Xeon).", "r²SCAN+rVV10 single point of a slab in our DFT code (230 atoms): 1,629 s on 60 vCPUs (Intel Xeon).", "r²SCAN+rVV10 relaxation of a slab in our DFT code, 3 runs (140 to 230 atoms): 149 to 2,587 s each on 16 vCPUs (Intel Xeon).", "r²SCAN+rVV10 single point of a slab in our DFT code (140 atoms): 174 s on 16 vCPUs (Intel Xeon).", "r²SCAN+rVV10 single point of a slab in our DFT code, 2 runs (90 atoms): 273 to 484 s each on 16 vCPUs (Intel Xeon).", "r²SCAN+rVV10 single point of a slab in our DFT code (230 atoms): 304 s on 60 vCPUs (Intel Xeon)."]}